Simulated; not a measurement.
{"material": "Cmcm CaTi₂O₄(001) on Pca2₁ HfO₂(110)", "family": "metals on semiconductors and insulators", "design": {"substrate": "HfO2 Pca2_1", "film": "CaTi2O4", "fit": 1}, "method": "One abrupt interface between two stoichiometric slabs in vacuum, at 0 K, with the film strained to the substrate. Indices are on the axes of each space group's standard setting. Each crystal was relaxed beforehand in r²SCAN+rVV10 in VASP. The learned potential PET-MAD ranked its faces and endings, and with D3 chose the arrangement, and but for magnetic metals and some other magnets set the film's thinning and inner displacements and each slab's far face, which DFT holds as they are. r²SCAN+rVV10 in our DFT code (PAW, 480 eV, dipole correction) relaxed up to 6 Å on each side of the interface, and the same atoms of each slab alone, for up to three pairs of endings. The values are those of the pair with the highest work of separation less the cost of its two cuts, which is the potential's less what the bare slabs gain in DFT. Band edges are those of the unstrained bulk crystals in HSE06, plus any spin–orbit shift from r²SCAN in VASP, lined up by the atoms' potentials in each slab's middle, and followed to the interface along any field there.", "check_against_measurements": {"summary": "The barriers were compared with published measurements on 249 pairs, whatever face was measured and with a pair's two barriers related by its measured gap, and were 0.45 eV off for electrons and 0.53 for holes (root mean square), with the largest misses on wide gaps. Their differences between two substrates under one metal beat predicting none, though for electrons only narrowly without the gaps of over 5 eV, but those between two metals on one substrate didn't: they were 0.44 eV off against 0.38, though 70% of those measured at 0.2 eV or more had the right sign. The works were compared with those of 62 pairs, mostly from liquid drops on ceramics or glass and then raised by 28% (the median by which the solid metals' calculated surface energies exceed their liquids' measured surface tensions), and were 0.76 J/m² too high on average, most of all on nitrides, SiC and diamond, and their differences were worse than predicting none (1.04 against 0.54 J/m²). The dipole is unchecked. Where two metals' barriers were calculated to differ by 0.65 eV or more, the measured difference was typically a third of that, so a ranking of metals is the calculation's, and may not hold in real contacts. The 25 electron barriers that were calculated at 0.6 eV or less, with 1.5 eV or more for holes, were 0.5 eV too low on average. About a fifth of the library was added after this comparison: most of its magnets, ordered alloys and semimetals, every crystal of over 24 atoms, and those with Pr, Nd or a noble gas. Eleven electron barriers with those metals, seven of them Cr's, were then 0.77 eV off, or 0.43 without Cr on BN, which was 2.2 eV too low. Three more were stopped unfinished.", "properties": {"electron barrier": {"bar": "missed, with an error in a change of substrate of 0.63 eV, against a bar of 0.40 and 1.31 for predicting no change", "least_change_taken_as_resolved": "0.65 eV"}, "hole barrier": {"bar": "missed, with an error in a change of substrate of 0.80 eV, against a bar of 0.40 and 1.71 for predicting no change", "least_change_taken_as_resolved": "0.8 eV"}}, "failed": {"a barrier's change between two metals on one substrate": "an error of 0.44 eV, against a bar of 0.40 and 0.38 for predicting no change", "work of separation": "an error in a change of 1.04 J/m², against a bar of 0.45 and 0.54 for predicting no change"}}, "known_limit": "Against measurements of liquid metals on crystals with a gap, this method's works of separation did worse than predicting no change. They are those of ideal, clean faces, and can be many times the measured ones, above all on diamond, SiC and nitrides.", "warnings": ["Nothing tests how far the two crystals would react in time, or whether this interface could be grown. Other faces, endings or oxygen contents can give very different values."], "caution": "Some of these results are doubtful; see the notes after them.", "substrate": {"formula": "HfO2", "space_group": "Pca2_1", "lattice_lengths_A": [5.223, 5.015, 5.037], "face": "(110)", "cells_in_the_ending": 1, "outer_planes_before_relaxing": "HfO₃, Hf at 0.4 Å, O at 0.9 Å, O at 1.3 Å", "on_the_relaxed_bare_face": "each element's outermost atom lies at a depth of 0.0 Å for O and 0.4 Å for Hf", "hse06_gap_eV": 6.04, "r2scan_rvv10_gap_without_spin_orbit_coupling_eV": 4.95, "spin_orbit_coupling_included": true, "bare_ionisation_energy_eV": 7.11, "bare_electron_affinity_eV": 1.07}, "film": {"formula": "CaTi2O4", "space_group": "Cmcm", "lattice_lengths_A": [3.07, 9.7, 10.027], "face": "(001)", "cells_in_the_ending": 1, "outer_planes_before_relaxing": "O, Ti at 0.4 Å, O at 1.1 Å, Ti at 1.7 Å", "on_the_relaxed_bare_face": "each element's outermost atom lies at a depth of 0.0 Å for O, 0.6 Å for Ti and 3.6 Å for Ca", "note": "The lattice lengths are the unstrained crystal's, and the bare levels the strained film's.", "bare_work_function_eV": 2.86}, "fit": "5 cells of CaTi₂O₄(001) on 2 of HfO₂(110), with [1-10] along [001], in 72.9 Å² and 225 atoms; the film is strained by +0.5% and −2.5% in the plane and +1.1% along its normal", "values": {"electron_barrier_eV": 1.39, "hole_barrier_eV": 4.65, "work_of_separation_J_per_m2": 1.91, "shortest_distance_across_A": 1.92, "interface_dipole_eV": 0.41}, "standard_errors": {"work_of_separation_J_per_m2": 0.02, "electron_barrier_eV": 0.3, "hole_barrier_eV": 0.3, "interface_dipole_eV": 0.19, "shortest_distance_across_A": 0.01}, "definitions": {"electron_barrier_eV": "The substrate's conduction edge less the Fermi level.", "hole_barrier_eV": "The Fermi level less the substrate's valence edge.", "work_of_separation_J_per_m2": "The energy to part the interface into two relaxed slabs, with the film still strained.", "shortest_distance_across_A": "The shortest distance between an atom of the substrate and one of the film.", "interface_dipole_eV": "How far joining raises the film's levels against the substrate's, from where a common vacuum level puts them.", "standard_errors": "Rough allowances for tied endings, a field in a slab, charge in r²SCAN's bands or a semimetal's gap on the k-mesh. They aren't statistical, and leave out the method's own error."}, "search": ["the learned potential PET-MAD, with D3's dispersion, relaxed 128 placings of 4 pairs of endings, and has a work of separation of 2.14 J/m² for this one", "HfO₂ ends, before relaxing and in one cell of its face, in HfO₃, Hf at 0.4 Å, O at 0.9 Å, O at 1.3 Å", "CaTi₂O₄ ends, before relaxing and in one cell of its face, in O, Ti at 0.4 Å, O at 1.1 Å, Ti at 1.7 Å"], "other_endings": ["in the same DFT with HfO₂ ending in O, Hf₂O at 0.6 Å, O₂ at 0.9 Å, HfO₃ at 2.4 Å and CaTi₂O₄ ending in CaO, O at 1.4 Å, Ti at 1.9 Å, O at 2.5 Å, which ranks 0.11 J/m² behind: electron barrier 0.80 eV, hole barrier 5.24 eV, dipole +0.78 eV and work of separation 1.94 J/m², with a bare ionisation energy of 7.17 eV for HfO₂, a bare work function of 2.71 eV for CaTi₂O₄ and O–Hf nearest across (its joined cell's furthest atom, of O, moved 1.47 Å; less sure, for a rearranged joined cell and the start of a reaction or of mixing)", "in the same DFT with CaTi₂O₄ ending in CaO, O at 1.4 Å, Ti at 1.9 Å, O at 2.5 Å, which ranks 0.22 J/m² behind: electron barrier 0.95 eV, hole barrier 5.09 eV, dipole +0.69 eV and work of separation 1.70 J/m², with a bare work function of 2.71 eV for CaTi₂O₄ and O–Hf nearest across (its joined cell's furthest atom, of Ca, moved 1.22 Å; less sure, for a rearranged joined cell and the start of a reaction or of mixing)", "another pair of endings ties with the first, in this ranking or in the potential's alone, so its values could have come first"], "bonding": "shortest distance across 1.92 Å (Ti–O, the film's atom first); contacts within 1.17 times their covalent radii and 0.7 Å of both atoms' shortest: Ti–O 5.5 per nm² at 1.92–2.09 Å, O–Hf 4.1 per nm² at 2.03–2.15 Å", "structure": {"cell_A": [[5.037, 0.0, 0.0], [0.0, 14.481, 0.0], [0.0, 0.0, 46.08]], "symbols": "O O O Hf Hf O O Hf Hf O O O O O O Hf Hf O O Hf Hf O O O O O O Hf Hf O O Hf Hf O O O O O O Hf Hf O O Hf Hf O O O O O O Hf Hf O O Hf Hf O O O O O O Hf Hf O O Hf Hf O O O O O O Hf Hf O O Hf Hf O O O O O O Hf Hf O O Hf Hf O O O O O O Hf Hf O O Hf Hf O O O O O O Hf Hf O O Hf Hf O O O Ca O O Ti O Ti O Ca O O Ti O Ti O Ca O O Ti O Ti O Ca O O Ti O Ti O Ca O O Ti O Ti O Ca O O Ti O Ti O Ca O O Ti O Ti O Ca O O Ti O Ti O Ca O O Ti O Ti O Ca O O Ti O Ti O Ca O O Ti O Ti O Ca O O Ti O Ti O Ca O O Ti O Ti O Ca O O Ti O Ti O Ca O O Ti O Ti O", "substrate_atoms": 120, "positions_from_the_learned_potential_A": [[1.21, 3.31, 7.04], [3.4, 0.47, 7.08], [3.82, 3.24, 7.22], [0.03, 4.9, 7.49], [4.98, 1.58, 7.52], [0.85, 6.81, 7.57], [3.27, 5.32, 8.38], [2.53, 3.36, 8.8], [2.54, 7.16, 8.82], [1.27, 1.67, 9.15], [0.75, 4.51, 9.25], [3.82, 1.63, 9.25], [1.26, 6.79, 10.62], [3.22, 3.94, 10.67], [3.78, 6.7, 10.76], [0.02, 1.24, 10.93], [5.02, 5.04, 11.08], [0.7, 3.07, 11.53], [3.21, 1.58, 11.97], [2.52, 6.87, 12.48], [2.52, 3.38, 12.61], [1.26, 5.2, 12.75], [0.69, 0.69, 12.83], [3.78, 5.09, 12.86], [1.26, 3.04, 14.27], [3.21, 0.19, 14.3], [3.78, 2.92, 14.38], [0.0, 4.74, 14.52], [0.0, 1.25, 14.65], [0.69, 6.54, 15.16], [3.21, 5.05, 15.59], [2.52, 3.11, 16.1], [2.52, 6.85, 16.22], [1.26, 1.43, 16.37], [0.69, 4.16, 16.44], [3.78, 1.32, 16.48], [1.26, 6.51, 17.89], [3.21, 3.67, 17.92], [3.78, 6.39, 18.0], [0.0, 0.98, 18.14], [0.0, 4.72, 18.27], [0.7, 2.8, 18.8], [3.26, 1.3, 19.25], [2.52, 6.53, 19.72], [2.51, 3.08, 19.83], [1.22, 4.92, 20.1], [0.81, 0.5, 20.09], [3.76, 4.82, 20.17], [1.31, 2.72, 21.65], [3.13, 7.02, 21.7], [3.81, 2.65, 21.58], [4.96, 4.37, 21.87], [0.12, 0.94, 22.0], [0.51, 6.18, 22.65], [3.15, 4.73, 23.14], [2.55, 2.72, 23.36], [2.24, 6.65, 23.56], [1.33, 0.86, 23.83], [0.52, 3.54, 23.87], [3.77, 1.06, 23.5], [1.21, 10.55, 7.04], [3.4, 7.71, 7.08], [3.82, 10.48, 7.22], [0.03, 12.14, 7.49], [4.98, 8.82, 7.52], [0.85, 14.05, 7.57], [3.27, 12.56, 8.38], [2.53, 10.6, 8.8], [2.54, 14.4, 8.82], [1.27, 8.91, 9.15], [0.75, 11.75, 9.25], [3.82, 8.87, 9.25], [1.26, 14.03, 10.62], [3.22, 11.18, 10.67], [3.78, 13.94, 10.76], [0.02, 8.48, 10.93], [5.02, 12.28, 11.08], [0.7, 10.31, 11.53], [3.21, 8.82, 11.97], [2.52, 14.11, 12.48], [2.52, 10.62, 12.61], [1.26, 12.44, 12.75], [0.69, 7.93, 12.83], [3.78, 12.33, 12.86], [1.26, 10.28, 14.27], [3.21, 7.43, 14.3], [3.78, 10.16, 14.38], [0.0, 11.99, 14.52], [0.0, 8.49, 14.65], [0.69, 13.79, 15.16], [3.21, 12.29, 15.59], [2.52, 10.35, 16.1], [2.52, 14.09, 16.22], [1.26, 8.67, 16.37], [0.69, 11.4, 16.44], [3.78, 8.56, 16.48], [1.26, 13.75, 17.89], [3.21, 10.91, 17.92], [3.78, 13.63, 18.0], [0.0, 8.22, 18.14], [0.0, 11.96, 18.27], [0.7, 9.99, 18.84], [3.28, 8.48, 19.35], [2.52, 13.86, 19.68], [2.52, 10.32, 19.8], [1.29, 12.2, 19.85], [0.76, 7.66, 20.15], [3.77, 11.98, 20.05], [1.41, 10.45, 21.63], [3.6, 14.1, 21.47], [3.86, 9.87, 21.62], [0.01, 11.89, 21.59], [4.88, 8.11, 21.84], [1.06, 13.48, 22.23], [3.78, 11.96, 23.1], [2.57, 10.15, 23.27], [2.75, 13.73, 23.34], [1.23, 8.51, 23.2], [1.73, 11.68, 24.34], [3.47, 8.43, 24.12], [5.02, 4.85, 39.03], [3.04, 5.81, 39.04], [1.58, 3.74, 37.75], [2.41, 5.61, 37.31], [5.03, 1.63, 36.61], [0.62, 3.44, 35.96], [1.42, 5.31, 35.56], [2.93, 4.17, 34.11], [0.06, 3.27, 34.12], [1.42, 5.3, 32.66], [0.61, 3.44, 32.23], [5.03, 1.64, 31.58], [2.39, 5.63, 30.93], [1.58, 3.76, 30.5], [0.09, 4.86, 29.08], [2.98, 5.77, 29.09], [1.62, 3.81, 27.54], [2.49, 5.61, 27.18], [0.02, 1.74, 26.52], [0.67, 3.6, 25.74], [1.52, 5.6, 25.37], [4.01, 7.75, 39.03], [2.04, 8.7, 39.04], [0.58, 6.64, 37.75], [1.4, 8.51, 37.31], [4.02, 4.53, 36.61], [4.65, 6.34, 35.96], [0.41, 8.21, 35.56], [1.92, 7.06, 34.11], [4.09, 6.16, 34.12], [0.42, 8.2, 32.66], [4.64, 6.33, 32.23], [4.02, 4.53, 31.58], [1.38, 8.52, 30.93], [0.57, 6.66, 30.5], [4.1, 7.77, 29.11], [1.99, 8.69, 29.14], [0.68, 6.63, 27.76], [1.47, 8.53, 27.27], [4.15, 4.58, 26.61], [4.84, 6.41, 26.14], [0.54, 8.17, 25.66], [3.01, 10.65, 39.03], [1.03, 11.6, 39.04], [4.61, 9.53, 37.75], [0.39, 11.4, 37.31], [3.02, 7.42, 36.61], [3.64, 9.23, 35.96], [4.44, 11.1, 35.56], [0.91, 9.96, 34.11], [3.08, 9.06, 34.12], [4.45, 11.1, 32.66], [3.63, 9.23, 32.23], [3.01, 7.43, 31.58], [0.37, 11.42, 30.93], [4.6, 9.55, 30.5], [3.08, 10.7, 29.05], [0.91, 11.61, 29.08], [4.7, 9.52, 27.72], [0.3, 11.42, 27.19], [3.18, 7.44, 26.78], [3.88, 9.14, 25.99], [4.27, 10.96, 25.57], [2.0, 13.54, 39.03], [0.02, 0.01, 39.04], [3.6, 12.43, 37.75], [4.42, 14.3, 37.31], [2.01, 10.32, 36.61], [2.63, 12.13, 35.96], [3.43, 14.0, 35.56], [4.94, 12.86, 34.11], [2.08, 11.95, 34.12], [3.44, 13.99, 32.66], [2.63, 12.13, 32.23], [2.01, 10.32, 31.58], [4.4, 14.31, 30.93], [3.6, 12.45, 30.5], [2.06, 13.61, 29.01], [4.92, 0.05, 29.03], [3.59, 12.48, 27.64], [4.36, 14.33, 27.1], [2.08, 10.3, 26.78], [2.54, 12.04, 25.99], [3.23, 13.86, 25.41], [0.99, 1.96, 39.03], [4.05, 2.91, 39.04], [2.59, 0.85, 37.75], [3.42, 2.72, 37.31], [1.0, 13.21, 36.61], [1.63, 0.55, 35.96], [2.42, 2.41, 35.56], [3.94, 1.27, 34.11], [1.07, 0.37, 34.12], [2.43, 2.41, 32.66], [1.62, 0.54, 32.23], [1.0, 13.22, 31.58], [3.4, 2.73, 30.93], [2.59, 0.87, 30.5], [1.08, 2.01, 28.99], [3.94, 2.9, 29.05], [2.57, 0.92, 27.52], [3.44, 2.78, 27.13], [0.99, 13.27, 26.63], [1.54, 0.63, 25.86], [2.46, 2.6, 25.45]], "relaxed_positions_A": [[1.21, 3.31, 7.04], [3.4, 0.47, 7.08], [3.82, 3.24, 7.22], [0.03, 4.9, 7.49], [4.98, 1.58, 7.52], [0.85, 6.81, 7.57], [3.27, 5.32, 8.38], [2.53, 3.36, 8.8], [2.54, 7.16, 8.82], [1.27, 1.67, 9.15], [0.75, 4.51, 9.25], [3.82, 1.63, 9.25], [1.26, 6.79, 10.62], [3.22, 3.94, 10.67], [3.78, 6.7, 10.76], [0.02, 1.24, 10.93], [5.02, 5.04, 11.08], [0.7, 3.07, 11.53], [3.21, 1.58, 11.97], [2.52, 6.87, 12.48], [2.52, 3.38, 12.61], [1.26, 5.2, 12.75], [0.69, 0.69, 12.83], [3.78, 5.09, 12.86], [1.26, 3.04, 14.27], [3.21, 0.19, 14.3], [3.78, 2.92, 14.38], [0.0, 4.74, 14.52], [0.0, 1.25, 14.65], [0.69, 6.54, 15.16], [3.21, 5.05, 15.59], [2.52, 3.11, 16.1], [2.52, 6.85, 16.22], [1.26, 1.43, 16.37], [0.69, 4.16, 16.44], [3.78, 1.32, 16.48], [1.26, 6.51, 17.89], [3.21, 3.67, 17.92], [3.78, 6.39, 18.0], [0.0, 0.98, 18.14], [0.0, 4.72, 18.27], [0.7, 2.8, 18.77], [3.24, 1.29, 19.22], [2.51, 6.54, 19.76], [2.52, 3.09, 19.86], [1.23, 4.9, 20.06], [0.79, 0.5, 20.05], [3.77, 4.8, 20.15], [1.33, 2.71, 21.61], [3.12, 6.98, 21.68], [3.82, 2.62, 21.54], [4.95, 4.36, 21.92], [0.13, 0.95, 22.01], [0.51, 6.16, 22.66], [3.13, 4.69, 23.1], [2.55, 2.7, 23.37], [2.27, 6.63, 23.63], [1.32, 0.83, 23.79], [0.48, 3.47, 23.81], [3.77, 1.03, 23.48], [1.21, 10.55, 7.04], [3.4, 7.71, 7.08], [3.82, 10.48, 7.22], [0.03, 12.14, 7.49], [4.98, 8.82, 7.52], [0.85, 14.05, 7.57], [3.27, 12.56, 8.38], [2.53, 10.6, 8.8], [2.54, 14.4, 8.82], [1.27, 8.91, 9.15], [0.75, 11.75, 9.25], [3.82, 8.87, 9.25], [1.26, 14.03, 10.62], [3.22, 11.18, 10.67], [3.78, 13.94, 10.76], [0.02, 8.48, 10.93], [5.02, 12.28, 11.08], [0.7, 10.31, 11.53], [3.21, 8.82, 11.97], [2.52, 14.11, 12.48], [2.52, 10.62, 12.61], [1.26, 12.44, 12.75], [0.69, 7.93, 12.83], [3.78, 12.33, 12.86], [1.26, 10.28, 14.27], [3.21, 7.43, 14.3], [3.78, 10.16, 14.38], [0.0, 11.99, 14.52], [0.0, 8.49, 14.65], [0.69, 13.79, 15.16], [3.21, 12.29, 15.59], [2.52, 10.35, 16.1], [2.52, 14.09, 16.22], [1.26, 8.67, 16.37], [0.69, 11.4, 16.44], [3.78, 8.56, 16.48], [1.26, 13.75, 17.89], [3.21, 10.91, 17.92], [3.78, 13.63, 18.0], [0.0, 8.22, 18.14], [0.0, 11.96, 18.27], [0.7, 9.98, 18.82], [3.23, 8.48, 19.27], [2.52, 13.87, 19.72], [2.53, 10.31, 19.83], [1.31, 12.18, 19.8], [0.71, 7.65, 20.15], [3.79, 11.97, 20.04], [1.47, 10.49, 21.63], [3.65, 14.08, 21.45], [3.9, 9.85, 21.59], [0.05, 11.91, 21.58], [4.88, 8.06, 21.92], [1.14, 13.5, 22.12], [3.84, 11.97, 23.07], [2.62, 10.16, 23.27], [2.76, 13.7, 23.35], [1.31, 8.51, 23.15], [1.74, 11.73, 24.25], [3.58, 8.39, 24.0], [5.02, 4.88, 39.0], [3.04, 5.83, 39.0], [1.58, 3.76, 37.71], [2.41, 5.63, 37.27], [5.03, 1.65, 36.57], [0.62, 3.46, 35.92], [1.41, 5.33, 35.52], [2.93, 4.19, 34.08], [0.06, 3.29, 34.08], [1.42, 5.33, 32.62], [0.61, 3.46, 32.2], [5.03, 1.66, 31.54], [2.39, 5.65, 30.89], [1.58, 3.78, 30.46], [0.1, 4.91, 29.0], [2.97, 5.81, 29.05], [1.64, 3.84, 27.48], [2.47, 5.69, 27.05], [0.03, 1.78, 26.58], [0.63, 3.59, 25.74], [1.39, 5.55, 25.27], [4.01, 7.77, 39.0], [2.03, 8.72, 39.0], [0.57, 6.66, 37.71], [1.4, 8.53, 37.27], [4.02, 4.55, 36.57], [4.65, 6.36, 35.92], [0.41, 8.23, 35.52], [1.92, 7.09, 34.08], [4.09, 6.18, 34.08], [0.41, 8.22, 32.62], [4.64, 6.36, 32.2], [4.02, 4.55, 31.54], [1.38, 8.54, 30.89], [0.57, 6.68, 30.46], [4.08, 7.78, 29.07], [1.99, 8.73, 29.11], [0.66, 6.69, 27.69], [1.44, 8.55, 27.26], [4.17, 4.59, 26.66], [4.76, 6.43, 26.03], [0.59, 8.14, 25.57], [3.01, 10.67, 39.0], [1.03, 11.62, 39.0], [4.6, 9.56, 37.71], [0.39, 11.43, 37.27], [3.01, 7.44, 36.57], [3.64, 9.26, 35.92], [4.44, 11.12, 35.52], [0.91, 9.98, 34.08], [3.08, 9.08, 34.08], [4.44, 11.12, 32.62], [3.63, 9.25, 32.2], [3.01, 7.45, 31.54], [0.37, 11.44, 30.89], [4.6, 9.58, 30.46], [3.11, 10.73, 29.02], [0.93, 11.63, 29.04], [4.7, 9.52, 27.69], [0.35, 11.41, 27.17], [3.15, 7.56, 26.76], [4.0, 9.14, 25.9], [4.28, 10.93, 25.48], [2.0, 13.56, 39.0], [0.02, 0.04, 39.0], [3.6, 12.45, 37.71], [4.42, 14.32, 37.27], [2.01, 10.34, 36.57], [2.63, 12.15, 35.92], [3.43, 14.02, 35.52], [4.94, 12.88, 34.08], [2.07, 11.98, 34.08], [3.44, 14.01, 32.62], [2.63, 12.15, 32.2], [2.01, 10.35, 31.54], [4.4, 14.34, 30.89], [3.59, 12.47, 30.46], [2.07, 13.63, 28.97], [4.93, 0.07, 29.0], [3.61, 12.5, 27.57], [4.36, 14.36, 27.06], [2.1, 10.28, 26.76], [2.5, 12.04, 25.99], [3.19, 13.89, 25.37], [0.99, 1.98, 39.0], [4.05, 2.93, 39.0], [2.59, 0.87, 37.71], [3.42, 2.74, 37.27], [1.0, 13.24, 36.57], [1.62, 0.57, 35.92], [2.42, 2.44, 35.52], [3.93, 1.3, 34.08], [1.07, 0.39, 34.08], [2.43, 2.43, 32.62], [1.62, 0.56, 32.2], [1.0, 13.24, 31.54], [3.4, 2.75, 30.89], [2.59, 0.89, 30.46], [1.08, 2.04, 28.96], [3.95, 2.93, 29.02], [2.57, 0.95, 27.48], [3.44, 2.8, 27.11], [1.0, 13.3, 26.64], [1.51, 0.63, 25.84], [2.44, 2.6, 25.4]], "largest_force_eV_per_A": 0.061}, "notes_on_the_results": {"warnings": ["The joined cell has rearranged, moving an atom of O in HfO₂ by 1.3 Å, and another search could end elsewhere."]}, "run_times": ["structure search with the learned potential PET-MAD and D3 (225 atoms): 1,267 s on 16 vCPUs (AMD EPYC).", "r²SCAN+rVV10 potentials and edges of a bulk crystal in our DFT code (12 atoms): 10 s on 16 vCPUs (Intel Xeon).", "HSE06 band edges of a bulk crystal in our DFT code (12 atoms): 11 s on 16 vCPUs (AMD EPYC).", "r²SCAN+rVV10 relaxation of a slab in our DFT code, 5 runs (120 to 225 atoms): 119 to 3,927 s each on 16 vCPUs (AMD EPYC, Intel Xeon).", "r²SCAN+rVV10 single point of a slab in our DFT code, 4 runs (120 to 225 atoms): 92 to 499 s each on 16 vCPUs (AMD EPYC).", "r²SCAN+rVV10 relaxation of a slab in our DFT code, 5 runs (105 to 225 atoms): 473 to 19,926 s each on 16 vCPUs (AMD EPYC, Intel Xeon).", "r²SCAN+rVV10 single point of a slab in our DFT code, 3 runs (105 to 225 atoms): 354 to 2,351 s each on 16 vCPUs (AMD EPYC, Intel Xeon)."]}